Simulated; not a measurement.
{"formula": "MgGe2O5", "space_group": "C2/c", "property": "effective masses", "method": {"name": "r²SCAN without spin–orbit coupling or phonons, as the bare bands' conductivity masses, averaged over each edge's carriers at 300 K", "program": "The DFT code and BoltzTraP2 26.3.1", "known_error": "We have no test on bands as narrow as its holes', whose masses depend strongly on the functional, and whose real carriers often hop as small polarons, while in our tests the electrons' masses of 12 semiconductors were 8% off HSE06's."}, "notes": ["A carrier's mass is the harmonic mean over directions.", "The distance to the next band is the least at one k-point, among the states within 0.1 eV of the edge.", "The remaining notes are on the crystal's structure and ground state.", "The gap in r²SCAN is typically 20 to 30% too narrow, by our tests."], "structure": {"cell": {"a": 6.306, "b": 8.529, "c": 6.874, "beta": 113.87}, "sites": [["Mg", "4e", 0, 0.3217, 0.25], ["Ge", "4a", 0, 0, 0], ["Ge", "4e", 0, 0.6817, 0.25], ["O", "4e", 0, 0.0837, 0.25], ["O", "8f", 0.1262, 0.2007, 0.6181], ["O", "8f", 0.1867, 0.4492, 0.9331]], "relaxed_in": "r²SCAN", "starting_structure": "a guess, made by putting other elements into another crystal's structure, and relaxing or resizing it with learned potentials"}, "values": {"electron_mass_mₑ": 0.33, "electron_masses_by_direction_mₑ": {"at 10° from a": 0.34, "across that direction": 0.33}, "electron_density_of_states_mass_mₑ": 0.32, "effective_density_of_conduction_states_at_300_K_per_cm3": 4.6e+18, "conduction_bottom_at": "Γ", "distance_to_the_next_conduction_band_eV": 2.99, "hole_mass_mₑ": 3.1, "hole_masses_by_direction_mₑ": {"at 18° from the normal to the ab plane": 1.5, "along b": 6.6, "at 18° from a": 6.6}, "hole_density_of_states_mass_mₑ": 5.5, "effective_density_of_valence_states_at_300_K_per_cm3": 3.2e+20, "valence_top_at": "Γ", "distance_to_the_next_valence_band_eV": 0.1}, "ground_state": {"method": "r²SCAN", "program": "dft", "energy_above_hull_meV_per_atom": 90, "magnetic_order": "none"}, "notes_on_the_results": {"notes": ["The remaining notes are on the crystal's structure and ground state.", "Another structure of this formula, one built by analogy in space group P-1, lies 56 meV per atom below the crystal."]}, "run_times": {"this_property": ["r²SCAN single point with band energies, 5 runs (16 atoms, 63 k-points): from 7 s (bands at 93 k-points) to 19 s (bands at 320 k-points) on 16 vCPUs, summing to 61 s.", "r²SCAN single point with band energies (16 atoms, 63 k-points, bands at 1 k-point): 8 s on 4 vCPUs (AMD EPYC).", "BoltzTraP2, band interpolation and Boltzmann transport (16 atoms, 3 bands, 616 irreducible k-points): 7 s on 4 vCPUs (Intel Xeon).", "Together these used 17 vCPU-minutes."]}}